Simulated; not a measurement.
{"formula": "Sr2Mn2O4Te", "space_group": "Pnma", "property": "effective masses", "method": {"name": "r²SCAN without spin–orbit coupling or phonons, as the bare bands' conductivity masses, averaged over each edge's carriers at 300 K", "program": "The DFT code and BoltzTraP2 26.3.1", "known_error": "We have no test on magnets, whose masses depend strongly on the functional."}, "notes": ["A carrier's mass is the harmonic mean over directions.", "The distance to the next band is the least at one k-point, among the states within 0.1 eV of the edge.", "Spin–orbit coupling on its heavy atoms can change the masses markedly.", "The moments are held in their order, which a real crystal may have lost at 300 K. Another order, even of nearly the same energy, can halve or double a heavy mass.", "Values are capped at 50 mₑ. A heavier mass is only rough, and the interpolation's noise can make it far too light.", "Coordinates of k are in the reciprocal axes of the conventional cell.", "The remaining notes are on the crystal's structure and ground state.", "r²SCAN can choose the wrong magnetic order, or give one to a crystal that really has none."], "caution": "Some of these results are doubtful; see the notes after them.", "values": {"electron_mass_mₑ": 2.5, "electron_masses_by_direction_mₑ": {"along a": 1.2, "along b": 4.2, "along c": 9.7}, "electron_density_of_states_mass_mₑ": 2.9, "effective_density_of_conduction_states_at_300_K_per_cm3": 1.2e+20, "conduction_bottom_at": "zone-boundary point k = (0, 0, 0.5)", "distance_to_the_next_conduction_band_of_its_spin_eV": 0.16, "hole_mass_mₑ": 0.73, "hole_masses_by_direction_mₑ": {"along c": 0.28, "along a": 1.7, "along b": "over 50"}, "hole_density_of_states_mass_mₑ": 2.0, "effective_density_of_valence_states_at_300_K_per_cm3": 7e+19, "valence_top_at": "zone-boundary point k = (0, 0, 0.5)", "distance_to_the_next_valence_band_of_its_spin_eV": 0.28}, "structure": {"cell": {"a": 9.604, "b": 10.443, "c": 6.35}, "sites": [["Sr", "8d", 0.1271, 0.0431, 0.2373], ["Mn", "4c", 0.1256, 0.25, 0.7363], ["Mn", "4c", 0.3795, 0.25, 0.5427], ["O", "8d", 0.0249, 0.1296, 0.9008], ["O", "8d", 0.2327, 0.1279, 0.5795], ["Te", "4c", 0.3804, 0.25, 0.0832]], "relaxed_in": "r²SCAN", "starting_structure": "a guess, made by putting other elements into another crystal's structure, and relaxing or resizing it with learned potentials"}, "ground_state": {"method": "r²SCAN", "program": "dft", "energy_above_hull_meV_per_atom": 0, "magnetic_order": "antiferromagnetic"}, "notes_on_the_results": {"notes": ["Holes, whose edge lies at the zone-boundary point k = (0, 0, 0.5): 0.28 mₑ along c, 1.72 along a and over 16000 along b, with a harmonic mean of 0.73. Their density-of-states mass, with all bands and valleys, is 1.98 mₑ. At the edge's own wavevector, the next band of its spin lies 0.49 eV lower. Among the states within 0.1 eV of the edge, that vertical distance falls to about 0.28 eV.", "The gap of these bands, 1.25 eV, is well under HSE06's, 2.53, but HSE06 can overstate the gaps of such compounds, so either may be the nearer.", "The remaining notes are on the crystal's structure and ground state.", "Without a U, the gap in r²SCAN of a compound with moments on an open d shell can be several times too narrow."]}, "run_times": {"this_property": ["r²SCAN single point with band energies, 7 runs (36 atoms, 60 k-points, spin-polarised): from 48 s (bands at 1 k-point) to 12 min (bands at 320 k-points) on 16 vCPUs, summing to 42 min.", "BoltzTraP2, band interpolation and Boltzmann transport (36 atoms, 16 bands, 636 irreducible k-points): 13 s on 4 vCPUs (AMD EPYC).", "Together these used 11 vCPU-hours."]}}